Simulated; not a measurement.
{"formula": "La2WN4", "space_group": "Fddd", "property": "elastic stiffness", "method": {"name": "r²SCAN, from the stresses under strains of about 1% with the atoms relaxed, at 0 K", "program": "dft", "known_error": "In our tests of r²SCAN on semiconductors and insulators without moments, the bulk modulus was typically 6% from the measured one (167 crystals), and the shear modulus 4%, mostly too high (57)."}, "notes": ["The constants are the independent ones, in Voigt's notation, with x along a and y in the plane of a and b.", "The first three moduli are a polycrystal's, as Hill's means of Reuss's and Voigt's bounds, and they give the sound speeds and the Debye temperature. The hydrostatic bulk modulus is a single crystal's, in the limit of zero pressure. The minimum conductivity is Cahill's estimate of what vibrations alone would carry in the same solid fully disordered, at high temperature, and isn't the crystal's.", "An elastically stable crystal can still have unstable vibrations.", "The values leave out spin–orbit coupling.", "The remaining notes are on the crystal's structure and ground state.", "The gap in r²SCAN is typically 20 to 30% too narrow, by our tests."], "caution": "Some of these results are doubtful; see the notes after them.", "values": {"bulk_modulus_GPa": 119, "shear_modulus_GPa": 36.7, "young_modulus_GPa": 99.7, "poisson_ratio": 0.36, "elastically_stable": true, "elastic_constants_GPa": {"C11": 185, "C12": 61.3, "C13": 87.4, "C22": 195, "C23": 68.2, "C33": 277, "C44": 13.7, "C55": 35.3, "C66": 24.4}, "density_g_per_cm3": 7.2, "hydrostatic_bulk_modulus_GPa": 116, "bulk_modulus_bounds_GPa": [116, 121], "shear_modulus_bounds_GPa": [29.3, 44.0], "universal_anisotropy_index": 2.6, "bulk_over_shear_modulus": 3.24, "young_moduli_along_x_y_z_GPa": [149, 168, 227], "linear_compressibilities_along_x_y_z_per_TPa": [3.47, 3.47, 1.66], "longitudinal_sound_speed_km_per_s": 4.83, "transverse_sound_speed_km_per_s": 2.26, "mean_sound_speed_km_per_s": 2.54, "debye_temperature_K": 294, "minimum_lattice_thermal_conductivity_W_per_m_K": 0.78}, "structure": {"origin_choice": 2, "cell": {"a": 6.758, "b": 10.691, "c": 13.222}, "sites": [["La", "16f", 0.125, 0.4369, 0.125], ["W", "8a", 0.125, 0.125, 0.125], ["N", "32h", 0.0324, 0.2631, 0.4477]], "relaxed_in": "r²SCAN", "starting_structure": "a guess, made by putting other elements into another crystal's structure, and relaxing or resizing it with learned potentials"}, "ground_state": {"method": "r²SCAN", "program": "dft", "energy_above_hull_meV_per_atom": 0, "magnetic_order": "none"}, "notes_on_the_results": {"notes": ["The crystal is so anisotropic that its polycrystal's shear modulus, and what follows from that, is only a rough guide."]}, "run_times": {"this_property": ["r²SCAN relaxation in a fixed cell for the elastic constants, 7 runs (14 atoms, 105 k-points): from 11 s (2 steps) to 21 s (5 steps) on 16 vCPUs (AMD EPYC), summing to 1.9 min."]}}